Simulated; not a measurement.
{"formula": "MnSb4", "space_group": "C2/m", "property": "magnetic ground state among collinear orders", "method": {"name": "r²SCAN+rVV10", "program": "dft", "known_error": "On metals of V to Ni other than oxides and halides in our tests, it told rightly whether a magnet has a net moment or is an antiferromagnet in 82 of 96, made strong magnets' net moments 14% too large on average, and gave moments to 13 of 22 that have no magnetic order. Its competing phases and elements may have used any of our builds. Put on one zero, their energies agreed within 0.13 meV per atom in nine of ten, but about one magnetic run in fifty ended in another state."}, "notes": ["The moments are spins alone, and a site's is that within a sphere whose radius is about 0.4 of its atom's shortest bond.", "A label such as Sb2 counts that element's sites, in the structure's order.", "The values with spin–orbit coupling rest on a further run, with no atom moved and the spins started along c. All the others leave it out.", "Plain r²SCAN's moments in the antiferromagnetic metals that we tested were about right where the measured ones are large, but 1 to 2 μB too high where those are about 2 μB or less. Plain r²SCAN also gives moments, small or large, to many metals that have no magnetic order."], "caution": "Some of these results are doubtful; see the notes after them.", "structure": {"cell": {"a": 12.23, "b": 4.232, "c": 5.786, "beta": 107.82}, "sites": [["Mn", "2a", 0, 0, 0], ["Sb", "4i", 0.2209, 0, 0.3187], ["Sb", "4i", 0.4412, 0, 0.2385]], "relaxed_in": "r²SCAN+rVV10", "starting_structure": "a guess, made by putting other elements into another crystal's structure, and relaxing or resizing it with learned potentials"}, "values": {"magnetic_order": "antiferromagnetic", "kind_of_order_is_decided_in_this_method": true, "net_moment_μB_per_formula_unit": 0.0, "site_moments_μB": {"Mn": [3.82, -3.82], "Sb2": [0.09, -0.09]}, "with_spin_orbit": {"sizes_of_spin_moments_μB": {"Mn": 3.82}}, "without_it_on_the_same_k_points": {"sizes_of_spin_moments_μB": {"Mn": 3.81}}, "list_of_orders": [{"order": "parallel spins", "energy_meV_per_magnetic_atom": 0}, {"order": "the ground state's order (spins opposed in none of the Mn–Mn pairs at 4.22 Å, all at 5.81 Å and all at 6.39 Å)", "energy_meV_per_magnetic_atom": 3.6}, {"order": "spins opposed in none of the Mn–Mn pairs at 4.22 Å, none at 5.81 Å and half at 6.39 Å", "energy_meV_per_magnetic_atom": 23}, {"order": "spins opposed in none of the Mn–Mn pairs at 4.22 Å, none at 5.81 Å and all at 6.39 Å", "energy_meV_per_magnetic_atom": 41}, {"order": "spins opposed in all of the Mn–Mn pairs at 4.22 Å, all at 5.81 Å and half at 6.39 Å", "energy_meV_per_magnetic_atom": 122}]}, "ground_state": {"method": "r²SCAN+rVV10", "program": "dft", "energy_above_hull_meV_per_atom": 94}, "notes_on_the_results": {"notes": ["By their coarse meshes of k-points, the list's energies can be several meV off.", "Spins are parallel out to 4.23 Å, and opposed in all of the Mn–Mn pairs at 5.79 Å and in all at 6.47 Å.", "This is the lowest state found from seven collinear starts. The list's distances and energies, per Mn, are from rougher runs with fewer k-points, on the structure relaxed from parallel spins. With the two compared states relaxed and with the full k-points, this state lies 4.9 meV per Mn below parallel spins. The list leaves out further states, from +58 up."]}}